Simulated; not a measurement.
{"reaction": "WO2Cl2 + H → WO2Cl + HCl", "what": "Abstraction in the gas: H takes Cl from W.", "about": "One reaction of two uncharged molecules in the gas. The first is a precursor for atomic layer or chemical vapour deposition, a fragment of one or the product of its earlier exchanges, and the other a co-reactant, etchant, by-product or radical that it may meet. Such reactions run where doses overlap, and are only analogues of those on a surface. The reaction was listed by rule, so the same pair may react faster in another way, and its molecules may never have been made. Each is taken as a monomer, though some, such as BH3 and many of Al's, dimerise. Formulas show which atoms are joined, and no multiple bonds.", "method": {"program": "PySCF 2.15.1, in Gaussian basis sets with density fitting. Elements beyond Kr have scalar-relativistic core potentials, and lighter ones no relativity.", "search": "The learned potential OrbMol-v2 searched each molecule's shapes, conformers and spins. It sought the path from random guesses with the bonds half made, and by drawing the free molecules together, and followed each saddle down on both sides. Isomers of one complex are taken to interconvert freely.", "structures": "The lowest few forms of each molecule and the lowest path's saddles were relaxed in ωB97X-D3(BJ), in def2-TZVP with def2-SVP on C and H. So were that path's intermediates, and the reactants' complex and the deepest one where the potential binds them by over 34 kJ/mol, in one whole spin. That functional also gave the harmonic vibrations (by finite differences), the dipoles, the Mayer bond orders and the Hirshfeld charges, whose free atoms are spherical, spin-restricted Hartree–Fock ones.", "energies": "Single points on those structures in def2-TZVPD, with no counterpoise correction. ωB97M-V is the main method, and each molecule has the spin that is lowest in it. Open shells are unrestricted, and so is a singlet saddle, pair's complex or molecule with a partly filled d shell, where ωB97X-D3(BJ) finds that lower. Those states were tested for stability only in that functional, from which the others start. The d⁰ molecules of Cr, Ru and Os were tested too, unless a doubt says otherwise, but are taken as open shells only where all four functionals prefer that by 8 kJ/mol or more, since exact exchange favours it. Other singlet molecules are restricted and untested. r²SCAN has no exact exchange, and usually puts barriers too low. Spin–orbit coupling is left out, but for the levels of free O, OH and halogen atoms, which are from separate first-order PBE0 runs in our DFT code.", "CCSD(T)": "On restricted Hartree–Fock orbitals with a frozen core, in def2-TZVPP, plus MP2's change on going to def2-QZVPP. It isn't extrapolated to a complete basis. Transition metals' outer s and p shells, and the d shells of Ga to Br and In to I, are correlated in these valence bases with no counterpoise correction, which overbinds their saddles and complexes (by up to 26 kJ/mol, or 39%, in a few tests in MP2).", "thermal_terms": "Ideal gases at 1 bar, of rigid rotors with unscaled harmonic vibrations, each in one conformer. The entropy of modes under about 100 cm⁻¹ is damped by Grimme's formula. All the methods share these terms.", "rates": "Transition-state theory from the free reactants over each saddle, with Eckart's tunnelling. That is in series with their meeting, as hard spheres 5 Å across, and with the products' parting, by detailed balance with such a meeting (or for a single product, with its falling apart at kT/h). They're forward rates, in the limit of high pressure, with any complex in a steady state. An error of 10 kJ/mol changes one eightfold at 300 °C. The shared entropies' error can be tenfold too, and isn't in the spread."}, "known_errors": ["Against measurements on small molecules, ωB97M-V missed three of our five marks. Its reaction enthalpies are off by 7 kJ/mol on average (8%) in 27 cases with no transition metal, which passed, and by 20 (24%) in 14 with one, which missed. Its 16 rates of abstraction are off threefold on average, which passed. Its 12 other rates are off twentyfold, and their changes between like cases by 106%, which missed. The worst are its only two of transition metals: Ti(NMe2)4 with NH3 is ten million times too slow, for no known reason, and Fe(CO)4 with H2, which changes spin, 20,000 times too fast. Its 20 activation energies are off by 7 kJ/mol (42%), which missed. In that order CCSD(T), which lacks that Ti case, is off by 6%, 16%, elevenfold, eightfold and 21%. Four more cases have no calculated rate. Nearly all the rates are of silanes and germanes, and none is of Mo, W, Ru, Rh or Ir, nor of an exchange between centres, a silylation, an addition to an oxo or a transfer of O.", "In 47 random cases with a rate, most of them small, a separate search from other random starts gave one over ten times higher in 1 (2%), by 300,000 times, and over ten times lower in 2.", "DFT refines only the potential's lowest saddle for a stage, unless that fails. "], "molecules": {"WO2Cl2": {"spin": "singlet", "reacting_bonds": ["W–Cl 2.25 Å, order 1.09"], "charges_e": ["W +0.78"], "dipole_D": 1.84, "symmetry_number": 2}, "H": {"spin": "doublet", "dipole_D": 0.0, "symmetry_number": 1}, "WO2Cl": {"spin": "doublet", "charges_e": ["W +0.77"], "dipole_D": 2.35, "symmetry_number": 1}, "HCl": {"spin": "singlet", "reacting_bonds": ["H–Cl 1.28 Å, order 0.99"], "dipole_D": 1.26, "symmetry_number": 1}}, "reaction_enthalpy_at_298_K_kJ_mol": {"ωB97M-V": 5.8, "PW6B95-D3(BJ)": 16.8, "PBE0-D3(BJ)": 21.8, "r²SCAN-D4": 27.6, "CCSD(T)": 12.3, "range": "21.8 kJ/mol, 129% of their mean size", "signs": "agree"}, "of_which_zero_point_kJ_mol": 11.9, "reaction_entropy_at_298_K_J_mol_K": 56.8, "ωB97M-V_reaction_free_energy_at_1_bar_kJ_mol": {"100 °C": -15.2, "200 °C": -20.3, "300 °C": -25.2, "400 °C": -29.7}, "paths": [{"whole_spin": "doublet", "tries": 264, "path": "The lowest found. A lower one may exist.", "stages": [{"saddle_between": "the reactants' complex and the products' complex, by descents in DFT", "imaginary_mode_cm-1": "552i", "enthalpy_over_the_free_reactants_at_298_K_kJ_mol": {"ωB97M-V": 11.0, "PW6B95-D3(BJ)": 13.3, "PBE0-D3(BJ)": 12.4, "r²SCAN-D4": 10.1, "CCSD(T)": 16.3, "range": "6.2 kJ/mol, 49% of their mean size", "signs": "agree"}, "of_which_zero_point_kJ_mol": 10.9, "entropy_at_298_K_J_mol_K": -86.7, "parting": ["W–Cl 2.58 Å, order 0.50"], "forming": ["H–Cl 1.39 Å, order 0.69"], "other_bonds_between_the_two": ["W–H 2.09 Å, order 0.28"], "charge_on_the_first_reactants_atoms_e": -0.11, "spin_on_them": 0.92, "structure_Å": "W 0.00 0.00 0.00; Cl -1.15 1.68 1.06; Cl -2.31 -0.97 -0.59; O 0.95 0.61 -1.27; O 0.96 -0.87 1.10; H -1.08 -1.52 -0.94"}], "lowest_complexes_found": [{"what": "the products' complex", "enthalpy_over_the_free_reactants_at_298_K_kJ_mol": {"ωB97M-V": -26.1, "PW6B95-D3(BJ)": -14.3, "PBE0-D3(BJ)": -12.5, "r²SCAN-D4": -4.2, "range": "21.9 kJ/mol, 153% of their mean size", "signs": "agree"}, "entropy_at_298_K_J_mol_K": -77.8, "parting": ["W–Cl 2.56 Å, order 0.43"], "forming": ["H–Cl 1.30 Å, order 0.90"], "charge_on_the_first_reactants_atoms_e": -0.16, "spin_on_them": 0.98}, {"what": "the reactants' complex", "enthalpy_over_the_free_reactants_at_298_K_kJ_mol": {"ωB97M-V": 2.4, "PW6B95-D3(BJ)": -1.3, "PBE0-D3(BJ)": -1.7, "r²SCAN-D4": -3.0, "range": "5.4 kJ/mol, of values near zero", "signs": "differ"}, "entropy_at_298_K_J_mol_K": -63.4, "parting": ["W–Cl 2.25 Å, order 1.09"], "forming": ["H–Cl 3.55 Å, order 0.00"], "charge_on_the_first_reactants_atoms_e": -0.03, "spin_on_them": 0.06}]}], "rates": {"°C": [100, 200, 300, 400], "log10_rate_constant_cm3_per_molecule_and_s": {"ωB97M-V": [-12.4, -12.0, -11.7, -11.5], "PW6B95-D3(BJ)": [-12.8, -12.3, -12.0, -11.7], "PBE0-D3(BJ)": [-12.7, -12.2, -11.9, -11.6], "r²SCAN-D4": [-12.4, -12.0, -11.7, -11.5], "CCSD(T)": [-13.2, -12.6, -12.2, -11.9], "range": [0.8, 0.6, 0.5, 0.4]}, "ωB97M-V_log10_chance_per_collision": [-3.8, -3.4, -3.1, -3.0], "ωB97M-V_limited_at_300_°C_by": "a saddle", "ωB97M-V_tunnelling_factor_at_the_highest_saddle": [1.3, 1.2, 1.1, 1.1]}, "doubts": ["An open 5d shell has strong spin–orbit coupling, which is left out, and can move these energies by tens of kJ/mol."], "run_times": ["search over shapes, conformers and spins, with the learned potential OrbMol-v2, 3 runs (2 to 5 atoms): 10 to 18 s each on 4 vCPUs (AMD EPYC, Intel Xeon).", "ωB97X-D3(BJ) relaxations and vibrations, and single points in four functionals, in PySCF (5 atoms): 180 s on 8 vCPUs (AMD EPYC).", "ωB97X-D3(BJ) relaxations and vibrations, and single points in four functionals, in PySCF, 2 runs (1 to 2 atoms): 3 to 8 s each on 4 vCPUs (AMD EPYC).", "ωB97X-D3(BJ) relaxations and vibrations, and single points in four functionals, in PySCF (4 atoms): 303 s on 16 vCPUs (AMD EPYC).", "search for a reaction's path, with the learned potential OrbMol-v2, 2 runs (6 atoms): 81 to 206 s each on 16 vCPUs (AMD EPYC, Intel Xeon).", "ωB97X-D3(BJ) saddle search and vibrations, and single points in four functionals, in PySCF (6 atoms): 768 s on 8 vCPUs (AMD EPYC).", "ωB97X-D3(BJ) relaxation of a complex, its vibrations, and single points in four functionals, in PySCF, 2 runs (6 atoms): 417 to 418 s each on 8 vCPUs (AMD EPYC).", "CCSD(T) in a triple-zeta basis, and MP2 in that and a quadruple-zeta one, in PySCF (6 atoms): 1,415 s on 16 vCPUs (Intel Xeon).", "CCSD(T) in a triple-zeta basis, and MP2 in that and a quadruple-zeta one, in PySCF, 2 runs (4 to 5 atoms): 248 to 308 s each on 8 vCPUs (AMD EPYC).", "CCSD(T) in a triple-zeta basis, and MP2 in that and a quadruple-zeta one, in PySCF, 2 runs (1 to 2 atoms): 2 to 4 s each on 4 vCPUs (AMD EPYC)."]}